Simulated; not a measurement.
{"reaction": "GaHF2 + H2 → GaH2F + HF", "what": "Hydrogenolysis in the gas: one H of H2 takes the place of F on Ga, and that leaves with the other.", "about": "One reaction of two uncharged molecules in the gas. The first is a precursor for atomic layer or chemical vapour deposition, a fragment of one or the product of its earlier exchanges, and the other a co-reactant, etchant, by-product or radical that it may meet. Such reactions run where doses overlap, and are only analogues of those on a surface. The reaction was listed by rule, so the same pair may react faster in another way, and its molecules may never have been made. Each is taken as a monomer, though some, such as BH3 and many of Al's, dimerise. Formulas show which atoms are joined, and no multiple bonds.", "method": {"program": "PySCF 2.15.1, in Gaussian basis sets with density fitting. Elements beyond Kr have scalar-relativistic core potentials, and lighter ones no relativity.", "search": "The learned potential OrbMol-v2 searched each molecule's shapes, conformers and spins. It sought the path from random guesses with the bonds half made, and by drawing the free molecules together, and followed each saddle down on both sides. Isomers of one complex are taken to interconvert freely.", "structures": "The lowest few forms of each molecule and the lowest path's saddles were relaxed in ωB97X-D3(BJ), in def2-TZVP with def2-SVP on C and H. So were that path's intermediates, and the reactants' complex and the deepest one where the potential binds them by over 34 kJ/mol, in one whole spin. That functional also gave the harmonic vibrations (by finite differences), the dipoles, the Mayer bond orders and the Hirshfeld charges, whose free atoms are spherical, spin-restricted Hartree–Fock ones.", "energies": "Single points on those structures in def2-TZVPD, with no counterpoise correction. ωB97M-V is the main method, and each molecule has the spin that is lowest in it. Open shells are unrestricted, and so is a singlet saddle, pair's complex or molecule with a partly filled d shell, where ωB97X-D3(BJ) finds that lower. Those states were tested for stability only in that functional, from which the others start. The d⁰ molecules of Cr, Ru and Os were tested too, unless a doubt says otherwise, but are taken as open shells only where all four functionals prefer that by 8 kJ/mol or more, since exact exchange favours it. Other singlet molecules are restricted and untested. r²SCAN has no exact exchange, and usually puts barriers too low. Spin–orbit coupling is left out, but for the levels of free O, OH and halogen atoms, which are from separate first-order PBE0 runs in our DFT code.", "CCSD(T)": "On restricted Hartree–Fock orbitals with a frozen core, in def2-TZVPP, plus MP2's change on going to def2-QZVPP. It isn't extrapolated to a complete basis. Transition metals' outer s and p shells, and the d shells of Ga to Br and In to I, are correlated in these valence bases with no counterpoise correction, which overbinds their saddles and complexes (by up to 26 kJ/mol, or 39%, in a few tests in MP2).", "thermal_terms": "Ideal gases at 1 bar, of rigid rotors with unscaled harmonic vibrations, each in one conformer. The entropy of modes under about 100 cm⁻¹ is damped by Grimme's formula. All the methods share these terms.", "rates": "Transition-state theory from the free reactants over each saddle, with Eckart's tunnelling. That is in series with their meeting, as hard spheres 5 Å across, and with the products' parting, by detailed balance with such a meeting (or for a single product, with its falling apart at kT/h). They're forward rates, in the limit of high pressure, with any complex in a steady state. An error of 10 kJ/mol changes one eightfold at 300 °C. The shared entropies' error can be tenfold too, and isn't in the spread."}, "known_errors": ["Against measurements on small molecules, ωB97M-V missed three of our five marks. Its reaction enthalpies are off by 7 kJ/mol on average (8%) in 27 cases with no transition metal, which passed, and by 20 (24%) in 14 with one, which missed. Its 16 rates of abstraction are off threefold on average, which passed. Its 12 other rates are off twentyfold, and their changes between like cases by 106%, which missed. The worst are its only two of transition metals: Ti(NMe2)4 with NH3 is ten million times too slow, for no known reason, and Fe(CO)4 with H2, which changes spin, 20,000 times too fast. Its 20 activation energies are off by 7 kJ/mol (42%), which missed. In that order CCSD(T), which lacks that Ti case, is off by 6%, 16%, elevenfold, eightfold and 21%. Four more cases have no calculated rate. Nearly all the rates are of silanes and germanes, and none is of Mo, W, Ru, Rh or Ir, nor of an exchange between centres, a silylation, an addition to an oxo or a transfer of O.", "In 47 random cases with a rate, most of them small, a separate search from other random starts gave one over ten times higher in 1 (2%), by 300,000 times, and over ten times lower in 2.", "DFT refines only the potential's lowest saddle for a stage, unless that fails. "], "molecules": {"GaHF2": {"spin": "singlet", "reacting_bonds": ["Ga–F 1.74 Å, order 1.01"], "charges_e": ["Ga +0.68"], "dipole_D": 2.55, "symmetry_number": 2}, "H2": {"spin": "singlet", "reacting_bonds": ["H–H 0.76 Å, order 1.00"], "dipole_D": 0.0, "symmetry_number": 2}, "GaH2F": {"spin": "singlet", "reacting_bonds": ["Ga–H 1.55 Å, order 0.96"], "charges_e": ["Ga +0.54"], "dipole_D": 2.26, "symmetry_number": 2}, "HF": {"spin": "singlet", "reacting_bonds": ["H–F 0.93 Å, order 0.97"], "dipole_D": 1.9, "symmetry_number": 1}}, "reaction_enthalpy_at_298_K_kJ_mol": {"ωB97M-V": 75.4, "PW6B95-D3(BJ)": 78.1, "PBE0-D3(BJ)": 70.9, "r²SCAN-D4": 85.3, "CCSD(T)": 76.4, "range": "14.4 kJ/mol, 19% of their mean size", "signs": "agree"}, "of_which_zero_point_kJ_mol": 9.1, "reaction_entropy_at_298_K_J_mol_K": 18.5, "ωB97M-V_reaction_free_energy_at_1_bar_kJ_mol": {"100 °C": 68.6, "200 °C": 67.0, "300 °C": 65.6, "400 °C": 64.3}, "paths": [{"whole_spin": "singlet", "tries": 192, "path": "The lowest found. A lower one may exist.", "stages": [{"saddle_between": "the reactants' complex and the products' complex, by descents in DFT", "imaginary_mode_cm-1": "1082i", "enthalpy_over_the_free_reactants_at_298_K_kJ_mol": {"ωB97M-V": 102.2, "PW6B95-D3(BJ)": 103.9, "PBE0-D3(BJ)": 91.1, "r²SCAN-D4": 90.2, "CCSD(T)": 108.2, "range": "18.0 kJ/mol, 18% of their mean size", "signs": "agree"}, "of_which_zero_point_kJ_mol": 10.8, "entropy_at_298_K_J_mol_K": -109.8, "parting": ["Ga–F 1.98 Å, order 0.50", "H–H 1.05 Å, order 0.41"], "forming": ["Ga–H 1.76 Å, order 0.52", "H–F 1.18 Å, order 0.40"], "other_bonds_between_the_two": ["Ga–H 1.84 Å, order 0.19"], "charge_on_the_first_reactants_atoms_e": -0.04, "structure_Å": "Ga 0.00 0.00 0.00; F 1.61 0.97 -0.64; F -1.05 1.20 0.72; H -0.47 -1.16 -0.89; H 1.76 0.38 0.38; H 1.35 -0.24 1.11"}], "lowest_complexes_found": [{"what": "the products' complex", "enthalpy_over_the_free_reactants_at_298_K_kJ_mol": {"ωB97M-V": 27.9, "PW6B95-D3(BJ)": 32.7, "PBE0-D3(BJ)": 24.6, "r²SCAN-D4": 30.7, "range": "8.1 kJ/mol, 28% of their mean size", "signs": "agree"}, "entropy_at_298_K_J_mol_K": -106.7, "parting": ["Ga–F 2.22 Å, order 0.26", "H–H 3.09 Å, order 0.00"], "forming": ["Ga–H 1.55 Å, order 0.95", "H–F 0.98 Å, order 0.81"], "other_bonds_between_the_two": ["F–H 1.57 Å, order 0.14"], "charge_on_the_first_reactants_atoms_e": -0.08}]}], "rates": {"°C": [100, 200, 300, 400], "log10_rate_constant_cm3_per_molecule_and_s": {"ωB97M-V": [-26.1, -23.1, -21.1, -19.7], "PW6B95-D3(BJ)": [-26.4, -23.3, -21.2, -19.8], "PBE0-D3(BJ)": [-24.6, -21.9, -20.1, -18.8], "r²SCAN-D4": [-24.5, -21.8, -20.0, -18.7], "CCSD(T)": [-27.0, -23.7, -21.6, -20.1], "range": [2.5, 1.9, 1.6, 1.4]}, "ωB97M-V_log10_chance_per_collision": [-17.3, -14.3, -12.4, -11.0], "ωB97M-V_limited_at_300_°C_by": "a saddle", "ωB97M-V_tunnelling_factor_at_the_highest_saddle": [2.2, 1.6, 1.4, 1.3]}, "run_times": ["search over shapes, conformers and spins, with the learned potential OrbMol-v2, 4 runs (2 to 4 atoms): 12 to 16 s each on 4 vCPUs (AMD EPYC, Intel Xeon).", "ωB97X-D3(BJ) relaxations and vibrations, and single points in four functionals, in PySCF, 4 runs (2 to 4 atoms): 8 to 55 s each on 4 vCPUs (AMD EPYC, Intel Xeon).", "search for a reaction's path, with the learned potential OrbMol-v2, 2 runs (6 atoms): 102 to 167 s each on 16 vCPUs (AMD EPYC).", "ωB97X-D3(BJ) saddle search and vibrations, and single points in four functionals, in PySCF (6 atoms): 294 s on 4 vCPUs (AMD EPYC).", "ωB97X-D3(BJ) relaxation of a complex, its vibrations, and single points in four functionals, in PySCF (6 atoms): 129 s on 4 vCPUs (AMD EPYC).", "CCSD(T) in a triple-zeta basis, and MP2 in that and a quadruple-zeta one, in PySCF, 5 runs (2 to 6 atoms): 4 to 113 s each on 4 vCPUs (AMD EPYC)."]}